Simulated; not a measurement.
{"material": "Fm-3m CaSe(100) on P4₂/ncm AuI(001)", "family": "junctions of semiconductors and insulators", "design": {"substrate": "AuI", "film": "CaSe", "fit": 1}, "method": "One abrupt interface between two stoichiometric slabs in vacuum, at 0 K, with the film strained to the substrate. Indices are on the axes of each space group's standard setting. Each crystal was relaxed beforehand in r²SCAN+rVV10 in VASP. The learned potential PET-MAD ranked its faces and endings, and with D3 chose the arrangement, and but for magnetic metals and some other magnets set the film's thinning and inner displacements and each slab's far face, which DFT holds as they are. r²SCAN+rVV10 in our DFT code (PAW, 480 eV, dipole correction) relaxed up to 6 Å on each side of the interface, and the same atoms of each slab alone, for up to three pairs of endings. The values are those of the pair with the highest work of separation less the cost of its two cuts, which is the potential's less what the bare slabs gain in DFT. Band edges are those of the unstrained bulk crystals in HSE06, plus any spin–orbit shift from r²SCAN in VASP, lined up by the atoms' potentials in each slab's middle, and followed to the interface along any field there.", "check_against_measurements": {"summary": "The valence offsets were compared with published measurements on 103 pairs, whatever face was measured, and the conduction offsets on 40, many of them derived from measured gaps. They were 0.91 and 0.93 eV off (root mean square). Half of the valence offsets were within 0.38 eV, but 19 missed by over 1 eV, and the worst by 3.9 eV. Sorted afterwards, those with a face that is said to be made neutral by a partly filled plane, or with a warning of a field, did no better than predicting no change, and those with a gap of over 6 eV were about 1.2 eV off. The work and the dipole are unchecked. About a fifth of the library was added after this comparison: most of its magnets, ordered alloys and semimetals, every crystal of over 24 atoms, and those with Pr, Nd or a noble gas.", "properties": {"valence offset": {"bar": "missed, with a mean error in a change of 0.92 eV, against a bar of 0.35 and 1.76 for predicting no change", "least_change_taken_as_resolved": "0.95 eV"}, "conduction offset": {"bar": "missed, with a mean error in a change of 0.70 eV, against a bar of 0.35 and 1.42 for predicting no change", "least_change_taken_as_resolved": "0.95 eV"}}}, "known_limit": "Our DFT code often warns that a k-mesh, which is shifted off Γ, lacks the crystal's symmetry. For 107 bulk crystals with that warning, the HSE06 gaps were within 0.1 eV of VASP's. Its effect on the slabs is untested.", "warnings": ["Nothing tests how far the two crystals would react in time, or whether this interface could be grown. Other faces, endings or oxygen contents can give very different values."], "substrate": {"formula": "AuI", "space_group": "P4_2/ncm", "lattice_lengths_A": [4.278, 4.278, 13.999], "face": "(001)", "cells_in_the_ending": 1, "outer_planes_before_relaxing": "I, Au₂ at 2.1 Å", "on_the_relaxed_bare_face": "each element's outermost atom lies at a depth of 0.0 Å for I and 2.2 Å for Au", "hse06_gap_eV": 2.1, "r2scan_rvv10_gap_without_spin_orbit_coupling_eV": 1.67, "spin_orbit_coupling_included": true, "bare_ionisation_energy_eV": 5.13, "bare_electron_affinity_eV": 3.03}, "film": {"formula": "CaSe", "space_group": "Fm-3m", "lattice_lengths_A": [5.92, 5.92, 5.92], "face": "(100)", "cells_in_the_ending": 1, "outer_planes_before_relaxing": "CaSe, CaSe at 3.0 Å", "on_the_relaxed_bare_face": "each element's outermost atom lies at a depth of 0.0 Å for Se and 0.1 Å for Ca", "note": "The lattice lengths are the unstrained crystal's, and the bare levels the strained film's.", "hse06_gap_eV": 2.85, "r2scan_rvv10_gap_without_spin_orbit_coupling_eV": 2.46, "spin_orbit_coupling_included": true, "bare_ionisation_energy_eV": 5.06, "bare_electron_affinity_eV": 2.21}, "fit": "1 cell of CaSe(100) on 1 of AuI(001), with [01-1] along [100], in 18.3 Å² and 26 atoms; the film is strained by +2.2% and +2.2% in the plane and −0.6% along its normal", "values": {"valence_offset_eV": 0.21, "conduction_offset_eV": 0.95, "work_of_separation_J_per_m2": 0.26, "shortest_distance_across_A": 3.54, "interface_dipole_eV": 0.14, "alignment": "staggered (type II), with the lower conduction edge in AuI and the higher valence edge in CaSe"}, "standard_errors": {}, "definitions": {"valence_offset_eV": "The film's valence edge less the substrate's.", "conduction_offset_eV": "The film's conduction edge less the substrate's.", "work_of_separation_J_per_m2": "The energy to part the interface into two relaxed slabs, with the film still strained.", "shortest_distance_across_A": "The shortest distance between an atom of the substrate and one of the film.", "interface_dipole_eV": "How far joining raises the film's levels against the substrate's, from where a common vacuum level puts them."}, "search": ["the learned potential PET-MAD, with D3's dispersion, relaxed 32 placings, and has a work of separation of 0.32 J/m² for this one", "AuI ends, before relaxing and in one cell of its face, in I, Au₂ at 2.1 Å", "CaSe ends, before relaxing and in one cell of its face, in CaSe, CaSe at 3.0 Å"], "other_endings": [], "bonding": "shortest distance across 3.54 Å (Ca–I, the film's atom first); contacts within 1.17 times their covalent radii and 0.7 Å of both atoms' shortest: Ca–I 5.5 per nm² at 3.54 Å", "structure": {"cell_A": [[4.278, 0.0, 0.0], [0.0, 4.278, 0.0], [0.0, 0.0, 53.76]], "symbols": "I Au Au I I Au Au I I Au Au I Ca Se Ca Se Ca Se Ca Se Ca Se Ca Se Ca Se", "substrate_atoms": 12, "positions_from_the_learned_potential_A": [[0.0, 2.14, 7.24], [1.07, 1.07, 9.4], [3.21, 3.21, 9.4], [2.14, 0.0, 11.56], [0.0, 2.14, 14.27], [3.21, 1.07, 16.42], [1.07, 3.21, 16.42], [2.14, 0.0, 18.56], [0.01, 2.14, 21.25], [1.02, 1.01, 23.42], [3.16, 3.17, 23.41], [1.96, 4.1, 25.59], [2.06, 0.86, 46.41], [4.2, 3.0, 46.52], [4.2, 3.0, 43.58], [2.06, 0.86, 43.54], [2.06, 0.86, 40.62], [4.2, 3.0, 40.62], [4.2, 3.0, 37.68], [2.06, 0.86, 37.68], [2.06, 0.86, 34.73], [4.2, 3.0, 34.73], [4.2, 2.99, 31.76], [2.06, 0.85, 31.81], [2.08, 0.86, 28.89], [4.2, 2.99, 28.87]], "relaxed_positions_A": [[0.0, 2.14, 7.24], [1.07, 1.07, 9.4], [3.21, 3.21, 9.4], [2.14, 0.0, 11.56], [0.0, 2.14, 14.27], [3.21, 1.07, 16.42], [1.07, 3.21, 16.42], [2.14, 0.0, 18.56], [-0.0, 2.13, 21.29], [1.01, 1.0, 23.43], [3.16, 3.16, 23.43], [1.9, 4.04, 25.58], [2.08, 0.87, 46.4], [4.22, 3.01, 46.51], [4.22, 3.01, 43.57], [2.08, 0.87, 43.53], [2.08, 0.87, 40.61], [4.22, 3.01, 40.61], [4.22, 3.01, 37.66], [2.08, 0.87, 37.66], [2.08, 0.87, 34.72], [4.22, 3.01, 34.72], [4.22, 3.01, 31.77], [2.08, 0.87, 31.8], [2.1, 0.88, 28.93], [4.23, 3.01, 28.82]], "largest_force_eV_per_A": 0.016}, "run_times": ["structure search with the learned potential PET-MAD and D3 (26 atoms): 73 s on 16 vCPUs (AMD EPYC).", "r²SCAN+rVV10 potentials and edges of a bulk crystal in our DFT code, 2 runs (2 to 8 atoms): 5 to 9 s each on 16 vCPUs (AMD EPYC).", "HSE06 band edges of a bulk crystal in our DFT code, 2 runs (2 to 8 atoms): 5 to 18 s each on 16 vCPUs (AMD EPYC).", "r²SCAN+rVV10 relaxation of a slab in our DFT code, 3 runs (12 to 26 atoms): 18 to 90 s each on 16 vCPUs (AMD EPYC).", "r²SCAN+rVV10 single point of a slab in our DFT code, 3 runs (12 to 26 atoms): 8 to 35 s each on 16 vCPUs (AMD EPYC)."]}